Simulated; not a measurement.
{"formula": "Sc2NiRh3", "space_group": "R-3m", "property": "Bader charges", "method": {"name": "r²SCAN, with Bader's analysis of the density", "program": "our DFT code", "known_error": "In our tests on over 100 crystals, our DFT code's and VASP's mean charges of an element differed by 0.01 e in the median, and by about 0.3 e at most, in perchlorates, where our DFT code's match a calculation with all the electrons."}, "notes": ["A Bader charge is not an oxidation state: in a salt it's usually smaller, and in an alloy it also counts how the atoms share the space.", "Our own script averages the atoms' charges, and gives any maximum of the density on a bond between two like atoms of a non-metal or metalloid to those atoms.", "Electrons between the atoms, as in an electride, count as an atom's unless the density has a maximum there."], "structure": {"cell": {"a": 5.2, "c": 11.877}, "sites": [["Sc", "6c", 0, 0, 0.3724], ["Ni", "3a", 0, 0, 0], ["Rh", "9d", 0.5, 0, 0.5]], "relaxed_in": "r²SCAN", "starting_structure": "a guess, made by putting other elements into a known structure and scaling its cell"}, "values": {"mean_charges_e": {"Sc": 1.59, "Ni": -0.31, "Rh": -0.96}, "mean_basin_volumes_Å3": {"Sc": 10.9, "Ni": 13.5, "Rh": 19.1}}, "ground_state": {"method": "r²SCAN", "program": "our DFT code", "energy_above_hull_meV_per_atom": 53, "magnetic_order": "none"}, "run_times": {"this_property": ["Our DFT code, r²SCAN single point with Bader charges (6 atoms, 10×10×10 k-mesh): 17 s on 4 vCPUs (AMD EPYC)."]}}